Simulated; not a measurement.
{"reaction": "Pt(MeCp)(CH3)3 + N2H4 → Pt(NH2NH)(MeCp)(CH3)2 + CH4", "what": "Protolysis in the gas: the NH2NH of N2H4 takes the place of CH3 on Pt, and that leaves with its H.", "abbreviations": {"MeCp": "methylcyclopentadienyl, C6H7"}, "about": "One reaction of two uncharged molecules in the gas. The first is a precursor for atomic layer or chemical vapour deposition, a fragment of one or the product of its earlier exchanges, and the other a co-reactant, etchant, by-product or radical that it may meet. Such reactions run where doses overlap, and are only analogues of those on a surface. The reaction was listed by rule, so the same pair may react faster in another way, and its molecules may never have been made. Each is taken as a monomer, though some, such as BH3 and many of Al's, dimerise. Formulas show which atoms are joined, and no multiple bonds.", "method": {"program": "PySCF 2.15.1, in Gaussian basis sets with density fitting. Elements beyond Kr have scalar-relativistic core potentials, and lighter ones no relativity.", "search": "The learned potential OrbMol-v2 searched each molecule's shapes, conformers and spins. It sought the path from random guesses with the bonds half made, and by drawing the free molecules together, and followed each saddle down on both sides. Isomers of one complex are taken to interconvert freely.", "structures": "The lowest few forms of each molecule and the lowest path's saddles were relaxed in ωB97X-D3(BJ), in def2-TZVP with def2-SVP on C and H. So were that path's intermediates, and the reactants' complex and the deepest one where the potential binds them by over 34 kJ/mol, in one whole spin. That functional also gave the harmonic vibrations (by finite differences), the dipoles, the Mayer bond orders and the Hirshfeld charges, whose free atoms are spherical, spin-restricted Hartree–Fock ones.", "energies": "Single points on those structures in def2-TZVPD, with no counterpoise correction. ωB97M-V is the main method, and each molecule has the spin that is lowest in it. Open shells are unrestricted, and so is a singlet saddle, pair's complex or molecule with a partly filled d shell, where ωB97X-D3(BJ) finds that lower. Those states were tested for stability only in that functional, from which the others start. The d⁰ molecules of Cr, Ru and Os were tested too, unless a doubt says otherwise, but are taken as open shells only where all four functionals prefer that by 8 kJ/mol or more, since exact exchange favours it. Other singlet molecules are restricted and untested. r²SCAN has no exact exchange, and usually puts barriers too low. Spin–orbit coupling is left out, but for the levels of free O, OH and halogen atoms, which are from separate first-order PBE0 runs in our DFT code.", "thermal_terms": "Ideal gases at 1 bar, of rigid rotors with unscaled harmonic vibrations, each in one conformer. The entropy of modes under about 100 cm⁻¹ is damped by Grimme's formula. All the methods share these terms.", "rates": "Transition-state theory from the free reactants over each saddle, with Eckart's tunnelling. That is in series with their meeting, as hard spheres 5 Å across, and with the products' parting, by detailed balance with such a meeting (or for a single product, with its falling apart at kT/h). They're forward rates, in the limit of high pressure, with any complex in a steady state. An error of 10 kJ/mol changes one eightfold at 300 °C. The shared entropies' error can be tenfold too, and isn't in the spread."}, "known_errors": ["Against measurements on small molecules, ωB97M-V missed three of our five marks. Its reaction enthalpies are off by 7 kJ/mol on average (8%) in 27 cases with no transition metal, which passed, and by 20 (24%) in 14 with one, which missed. Its 16 rates of abstraction are off threefold on average, which passed. Its 12 other rates are off twentyfold, and their changes between like cases by 106%, which missed. The worst are its only two of transition metals: Ti(NMe2)4 with NH3 is ten million times too slow, for no known reason, and Fe(CO)4 with H2, which changes spin, 20,000 times too fast. Its 20 activation energies are off by 7 kJ/mol (42%), which missed. In that order CCSD(T), which lacks that Ti case, is off by 6%, 16%, elevenfold, eightfold and 21%. Four more cases have no calculated rate. Nearly all the rates are of silanes and germanes, and none is of Mo, W, Ru, Rh or Ir, nor of an exchange between centres, a silylation, an addition to an oxo or a transfer of O.", "In 47 random cases with a rate, most of them small, a separate search from other random starts gave one over ten times higher in 1 (2%), by 300,000 times, and over ten times lower in 2.", "DFT refines only the potential's lowest saddle for a stage, unless that fails. "], "molecules": {"Pt(MeCp)(CH3)3": {"spin": "singlet", "reacting_bonds": ["Pt–C 2.05 Å, order 0.95"], "charges_e": ["Pt +0.49"], "dipole_D": 1.75, "symmetry_number": 1}, "N2H4": {"spin": "singlet", "reacting_bonds": ["H–N 1.02 Å, order 0.99"], "dipole_D": 2.04, "symmetry_number": 2}, "Pt(NH2NH)(MeCp)(CH3)2": {"spin": "singlet", "reacting_bonds": ["Pt–N 2.01 Å, order 0.82; summed over that group's 2 donor atoms, 0.90"], "charges_e": ["Pt +0.51"], "dipole_D": 2.51, "symmetry_number": 1}, "CH4": {"spin": "singlet", "reacting_bonds": ["H–C 1.10 Å, order 1.00"], "dipole_D": 0.0, "symmetry_number": 12}}, "reaction_enthalpy_at_298_K_kJ_mol": {"ωB97M-V": 0.9, "PW6B95-D3(BJ)": -8.0, "PBE0-D3(BJ)": -5.8, "r²SCAN-D4": -21.9, "range": "22.8 kJ/mol, 249% of their mean size", "signs": "too near zero to tell"}, "of_which_zero_point_kJ_mol": -3.5, "reaction_entropy_at_298_K_J_mol_K": -38.1, "ωB97M-V_reaction_free_energy_at_1_bar_kJ_mol": {"100 °C": 14.8, "200 °C": 18.0, "300 °C": 21.1, "400 °C": 24.2}, "paths": [{"whole_spin": "singlet", "tries": 192, "path": "The lowest found. A lower one may exist.", "stages": [{"saddle_between": "the reactants' complex and the products' complex, by descents on the potential, whose saddle is like this one", "imaginary_mode_cm-1": "1559i", "enthalpy_over_the_free_reactants_at_298_K_kJ_mol": {"ωB97M-V": 178.2, "PW6B95-D3(BJ)": 178.5, "PBE0-D3(BJ)": 160.6, "r²SCAN-D4": 146.3, "range": "32.2 kJ/mol, 19% of their mean size", "signs": "agree"}, "of_which_zero_point_kJ_mol": -9.1, "entropy_at_298_K_J_mol_K": -184.4, "parting": ["Pt–C 2.32 Å, order 0.46", "H–N 1.31 Å, order 0.35"], "forming": ["Pt–N 2.16 Å, order 0.41; summed over that group's 2 donor atoms, 0.74", "H–C 1.40 Å, order 0.49"], "charge_on_the_first_reactants_atoms_e": -0.06, "structure_Å": "Pt 0.00 0.00 0.00; C 0.66 -0.21 -2.22; H 0.73 -1.18 -2.74; H 0.42 0.58 -2.94; H 1.67 0.01 -1.84; C 1.86 -0.04 0.84; H 2.15 -1.09 1.01; H 1.90 0.49 1.81; H 2.61 0.42 0.17; C 0.30 2.01 -0.09; H 0.55 2.44 0.88; H -0.63 2.48 -0.46; H 1.11 2.23 -0.80; C -2.95 1.55 1.25; H -4.04 1.48 1.38; H -2.74 1.64 0.17; H -2.60 2.48 1.72; C -2.27 0.35 1.84; C -0.78 0.20 1.92; H -0.28 1.06 2.39; C -0.59 -1.09 2.66; H 0.38 -1.50 2.94; C -1.81 -1.65 2.89; H -1.99 -2.60 3.39; C -2.85 -0.75 2.37; H -3.93 -0.93 2.44; N -1.12 -1.87 -0.34; H -0.94 -2.69 -0.90; H -1.65 -2.10 0.50; N -1.69 -0.79 -1.08; H -0.66 -0.40 -1.79; H -2.68 -0.65 -0.89"}]}], "rates": {"°C": [100, 200, 300, 400], "log10_rate_constant_cm3_per_molecule_and_s": {"ωB97M-V": [-40.0, -34.9, -31.4, -28.9], "PW6B95-D3(BJ)": [-40.0, -34.9, -31.5, -28.9], "PBE0-D3(BJ)": [-37.5, -33.0, -29.8, -27.5], "r²SCAN-D4": [-35.5, -31.4, -28.5, -26.4], "range": [4.5, 3.5, 3.0, 2.5]}, "ωB97M-V_log10_chance_per_collision": [-30.6, -25.6, -22.1, -19.7], "ωB97M-V_limited_at_300_°C_by": "a saddle", "ωB97M-V_tunnelling_factor_at_the_highest_saddle": [9.4, 3.2, 2.1, 1.7]}, "run_times": ["search over shapes, conformers and spins, with the learned potential OrbMol-v2, 2 runs (26 to 27 atoms): 144 to 263 s each on 16 vCPUs (AMD EPYC).", "ωB97X-D3(BJ) relaxations and vibrations, and single points in four functionals, in PySCF (26 atoms): 2,424 s on 8 vCPUs (Intel Xeon).", "search over shapes, conformers and spins, with the learned potential OrbMol-v2, 2 runs (5 to 6 atoms): 9 to 16 s each on 4 vCPUs (AMD EPYC, Intel Xeon).", "ωB97X-D3(BJ) relaxations and vibrations, and single points in four functionals, in PySCF, 2 runs (5 to 6 atoms): 15 to 35 s each on 4 vCPUs (AMD EPYC).", "ωB97X-D3(BJ) relaxations and vibrations, and single points in four functionals, in PySCF (27 atoms): 3,697 s on 16 vCPUs (AMD EPYC).", "search for a reaction's path, with the learned potential OrbMol-v2, 2 runs (32 atoms): 1,195 to 2,261 s each on 16 vCPUs (AMD EPYC, Intel Xeon).", "ωB97X-D3(BJ) saddle search and vibrations, and single points in four functionals, in PySCF (32 atoms): 2,366 s on 16 vCPUs (AMD EPYC)."]}